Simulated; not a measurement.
{"material": "P2₁/c ZrO₂(11-1) on I-42m Ag₂BaGeS₄(001)", "family": "junctions of semiconductors and insulators", "design": {"substrate": "Ag2BaGeS4", "film": "ZrO2", "fit": 1}, "method": "One abrupt interface between two stoichiometric slabs in vacuum, at 0 K, with the film strained to the substrate. Indices are on the axes of each space group's standard setting. Each crystal was relaxed beforehand in r²SCAN+rVV10 in VASP. The learned potential PET-MAD ranked its faces and endings, and with D3 chose the arrangement, and but for magnetic metals and some other magnets set the film's thinning and inner displacements and each slab's far face, which DFT holds as they are. r²SCAN+rVV10 in our DFT code (PAW, 480 eV, dipole correction) relaxed up to 6 Å on each side of the interface, and the same atoms of each slab alone, for up to three pairs of endings. The values are those of the pair with the highest work of separation less the cost of its two cuts, which is the potential's less what the bare slabs gain in DFT. Band edges are those of the unstrained bulk crystals in HSE06, plus any spin–orbit shift from r²SCAN in VASP, lined up by the atoms' potentials in each slab's middle, and followed to the interface along any field there.", "check_against_measurements": {"summary": "The valence offsets were compared with published measurements on 103 pairs, whatever face was measured, and the conduction offsets on 40, many of them derived from measured gaps. They were 0.91 and 0.93 eV off (root mean square). Half of the valence offsets were within 0.38 eV, but 19 missed by over 1 eV, and the worst by 3.9 eV. Sorted afterwards, those with a face that is said to be made neutral by a partly filled plane, or with a warning of a field, did no better than predicting no change, and those with a gap of over 6 eV were about 1.2 eV off. The work and the dipole are unchecked. About a fifth of the library was added after this comparison: most of its magnets, ordered alloys and semimetals, every crystal of over 24 atoms, and those with Pr, Nd or a noble gas.", "properties": {"valence offset": {"bar": "missed, with a mean error in a change of 0.92 eV, against a bar of 0.35 and 1.76 for predicting no change", "least_change_taken_as_resolved": "0.95 eV"}, "conduction offset": {"bar": "missed, with a mean error in a change of 0.70 eV, against a bar of 0.35 and 1.42 for predicting no change", "least_change_taken_as_resolved": "0.95 eV"}}}, "known_limit": "Our DFT code often warns that a k-mesh, which is shifted off Γ, lacks the crystal's symmetry. For 107 bulk crystals with that warning, the HSE06 gaps were within 0.1 eV of VASP's. Its effect on the slabs is untested.", "warnings": ["Nothing tests how far the two crystals would react in time, or whether this interface could be grown. Other faces, endings or oxygen contents can give very different values."], "caution": "Some of these results are doubtful; see the notes after them.", "substrate": {"formula": "Ag2BaGeS4", "space_group": "I-42m", "lattice_lengths_A": [6.813, 6.813, 8.001], "face": "(001)", "cells_in_the_ending": 1, "outer_planes_before_relaxing": "Ag, S₂ at 0.7 Å, BaGe at 2.0 Å (the cut goes through a plane of Ag₂, and leaves it partly filled, with Ag)", "on_the_relaxed_bare_face": "each element's outermost atom lies at a depth of 0.0 Å for S, 0.1 Å for Ag, 1.2 Å for Ge and 1.4 Å for Ba", "hse06_gap_eV": 1.63, "r2scan_rvv10_gap_without_spin_orbit_coupling_eV": 0.98, "spin_orbit_coupling_included": true, "bare_ionisation_energy_eV": 5.38, "bare_electron_affinity_eV": 3.75}, "film": {"formula": "ZrO2", "space_group": "P2_1/c", "lattice_lengths_A": [5.141, 5.22, 5.318], "face": "(11-1)", "cells_in_the_ending": 1, "outer_planes_before_relaxing": "O, O₂ at 0.5 Å, Zr₂O at 1.0 Å, Zr₂O at 1.4 Å", "on_the_relaxed_bare_face": "each element's outermost atom lies at a depth of 0.0 Å for O and 0.9 Å for Zr", "note": "The lattice lengths are the unstrained crystal's, and the bare levels the strained film's.", "hse06_gap_eV": 5.2, "r2scan_rvv10_gap_without_spin_orbit_coupling_eV": 4.13, "spin_orbit_coupling_included": true, "bare_ionisation_energy_eV": 7.78, "bare_electron_affinity_eV": 2.58}, "fit": "2 cells of ZrO₂(11-1) on 2 of Ag₂BaGeS₄(001), with [101] along [010], in 92.8 Å² and 240 atoms; the film is strained by +4.1% and +0.3% in the plane and −1.3% along its normal", "values": {"valence_offset_eV": -2.42, "conduction_offset_eV": 1.16, "work_of_separation_J_per_m2": 0.61, "shortest_distance_across_A": 2.33, "interface_dipole_eV": -0.01, "alignment": "straddling (type I), with the lower conduction edge in Ag₂BaGeS₄ and the higher valence edge in Ag₂BaGeS₄"}, "standard_errors": {}, "definitions": {"valence_offset_eV": "The film's valence edge less the substrate's.", "conduction_offset_eV": "The film's conduction edge less the substrate's.", "work_of_separation_J_per_m2": "The energy to part the interface into two relaxed slabs, with the film still strained.", "shortest_distance_across_A": "The shortest distance between an atom of the substrate and one of the film.", "interface_dipole_eV": "How far joining raises the film's levels against the substrate's, from where a common vacuum level puts them."}, "search": ["the learned potential PET-MAD, with D3's dispersion, relaxed 32 placings, and has a work of separation of 0.60 J/m² for this one", "Ag₂BaGeS₄ ends, before relaxing and in one cell of its face, in Ag, S₂ at 0.7 Å, BaGe at 2.0 Å (the cut goes through a plane of Ag₂, and leaves it partly filled, with Ag)", "ZrO₂ ends, before relaxing and in one cell of its face, in O, O₂ at 0.5 Å, Zr₂O at 1.0 Å, Zr₂O at 1.4 Å"], "other_endings": [], "bonding": "shortest distance across 2.33 Å (O–Ag, the film's atom first); contacts within 1.17 times their covalent radii and 0.7 Å of both atoms' shortest: O–Ag 1.1 per nm² at 2.33 Å, O–Ba 1.1 per nm² at 2.64 Å, Zr–S 3.2 per nm² at 2.76–2.87 Å, Zr–Ag 1.1 per nm² at 3.33 Å, Zr–Ba 1.1 per nm² at 4.06 Å", "structure": {"cell_A": [[6.813, 0.0, 0.0], [0.0, 13.625, 0.0], [0.0, 0.0, 56.0]], "symbols": "Ag S S Ba Ge S S Ag Ag S S Ba Ge S S Ag Ag S S Ba Ge S S Ag Ag S S Ba Ge S S Ag Ag S S Ba Ge S S Ag Ag S S Ba Ge S S Ag Ag S S Ba Ge S S Ag Ag S S Ba Ge S S Ag Ag S S Ba Ge S S Ag Ag S S Ba Ge S S Ag Ag S S Ba Ge S S Ag Ag S S Ba Ge S S Ag O O O Zr O Zr Zr O Zr O O O O O O Zr O Zr Zr O Zr O O O O O O Zr O Zr Zr O Zr O O O O O O Zr O Zr Zr O Zr O O O O O O Zr O Zr Zr O Zr O O O O O O Zr O Zr Zr O Zr O O O O O O Zr O Zr Zr O Zr O O O O O O Zr O Zr Zr O Zr O O O O O O Zr O Zr Zr O Zr O O O O O O Zr O Zr Zr O Zr O O O O O O Zr O Zr Zr O Zr O O O O O O Zr O Zr Zr O Zr O O O", "substrate_atoms": 96, "positions_from_the_learned_potential_A": [[6.8, 3.42, 7.01], [5.54, 5.43, 6.91], [1.26, 1.41, 6.92], [3.41, 3.41, 8.35], [6.81, 0.01, 8.09], [5.5, 1.25, 9.42], [1.31, 5.57, 9.41], [3.4, 0.0, 10.22], [6.81, 3.41, 10.11], [2.09, 2.12, 10.99], [4.72, 4.7, 11.0], [0.0, 0.0, 12.22], [3.41, 3.41, 12.22], [2.11, 4.7, 13.48], [4.7, 2.11, 13.48], [0.0, 3.41, 14.22], [3.41, 0.0, 14.22], [5.52, 5.52, 14.97], [1.29, 1.29, 14.97], [3.41, 3.41, 16.23], [0.0, 0.0, 16.23], [5.52, 1.29, 17.48], [1.29, 5.52, 17.48], [3.41, 0.0, 18.23], [0.0, 3.41, 18.23], [2.11, 2.11, 18.97], [4.7, 4.7, 18.97], [0.0, 0.0, 20.23], [3.41, 3.41, 20.23], [2.11, 4.7, 21.48], [4.7, 2.11, 21.48], [0.0, 3.41, 22.23], [3.41, 0.0, 22.23], [5.52, 5.52, 22.98], [1.29, 1.29, 22.98], [3.41, 3.41, 24.23], [0.0, 0.0, 24.23], [5.55, 1.29, 25.49], [1.3, 5.52, 25.48], [3.47, 13.56, 26.39], [0.07, 3.39, 26.3], [2.22, 2.05, 26.96], [4.78, 4.72, 27.0], [0.09, 13.58, 28.11], [3.57, 3.3, 28.23], [2.1, 4.54, 29.34], [4.98, 2.09, 29.37], [3.59, 13.59, 29.39], [6.8, 10.23, 7.01], [5.54, 12.24, 6.91], [1.26, 8.23, 6.92], [3.41, 10.22, 8.35], [6.81, 6.82, 8.09], [5.5, 8.07, 9.42], [1.31, 12.38, 9.41], [3.4, 6.81, 10.22], [6.81, 10.23, 10.11], [2.09, 8.93, 10.99], [4.72, 11.51, 11.0], [0.0, 6.81, 12.22], [3.41, 10.22, 12.22], [2.11, 11.51, 13.48], [4.7, 8.93, 13.48], [0.0, 10.22, 14.22], [3.41, 6.81, 14.22], [5.52, 12.33, 14.97], [1.29, 8.11, 14.97], [3.41, 10.22, 16.23], [0.0, 6.81, 16.23], [5.52, 8.11, 17.48], [1.29, 12.33, 17.48], [3.41, 6.81, 18.23], [0.0, 10.22, 18.23], [2.11, 8.93, 18.97], [4.7, 11.51, 18.97], [0.0, 6.81, 20.23], [3.41, 10.22, 20.23], [2.11, 11.51, 21.48], [4.7, 8.93, 21.48], [0.0, 10.22, 22.23], [3.41, 6.81, 22.23], [5.52, 12.33, 22.98], [1.29, 8.11, 22.98], [3.41, 10.22, 24.23], [0.0, 6.81, 24.23], [5.48, 8.08, 25.46], [1.3, 12.32, 25.44], [3.37, 6.83, 25.99], [6.67, 10.27, 26.09], [1.9, 8.97, 26.88], [4.65, 11.45, 27.08], [0.02, 6.91, 28.56], [3.18, 10.17, 28.21], [2.11, 11.54, 29.57], [4.39, 8.66, 29.24], [3.37, 6.54, 28.9], [1.64, 9.02, 49.09], [5.4, 9.95, 48.59], [3.42, 6.49, 48.52], [3.38, 9.02, 48.19], [3.19, 11.14, 48.16], [1.82, 5.14, 47.94], [5.25, 5.87, 47.66], [0.38, 6.78, 47.93], [0.21, 8.9, 47.66], [0.43, 11.15, 47.13], [5.04, 7.9, 47.01], [2.2, 8.81, 46.62], [1.59, 4.85, 45.98], [5.53, 5.63, 45.57], [6.78, 9.12, 45.41], [3.57, 4.65, 45.07], [3.31, 6.76, 44.93], [5.27, 7.74, 44.85], [1.97, 8.36, 44.64], [3.93, 9.34, 44.53], [0.26, 4.59, 44.39], [0.48, 6.91, 44.07], [1.69, 10.44, 43.93], [2.23, 4.48, 43.53], [5.07, 7.29, 42.84], [2.21, 8.15, 42.43], [0.02, 4.84, 42.29], [0.24, 7.19, 41.96], [6.79, 9.27, 41.81], [1.93, 10.21, 41.7], [5.46, 10.89, 41.54], [4.01, 5.01, 41.43], [3.74, 7.1, 41.28], [3.97, 9.44, 40.95], [1.78, 6.14, 40.81], [5.72, 6.99, 40.4], [1.76, 9.8, 39.71], [5.7, 10.65, 39.31], [3.51, 7.35, 39.16], [3.74, 9.7, 38.84], [0.07, 4.97, 38.68], [2.02, 5.9, 38.57], [5.55, 6.59, 38.41], [0.69, 7.52, 38.31], [0.42, 9.61, 38.15], [4.05, 5.14, 37.83], [5.27, 8.65, 37.68], [2.4, 9.5, 37.28], [1.84, 5.49, 36.59], [5.78, 6.33, 36.17], [0.19, 9.88, 36.04], [3.81, 5.39, 35.71], [3.56, 7.46, 35.56], [5.5, 8.42, 35.45], [2.23, 9.08, 35.27], [4.17, 10.03, 35.21], [0.52, 5.31, 35.03], [0.72, 7.66, 34.71], [1.95, 11.16, 34.52], [2.5, 5.15, 34.12], [5.32, 8.01, 33.44], [2.48, 8.89, 33.09], [0.26, 5.62, 32.96], [0.54, 7.88, 32.53], [0.32, 10.0, 32.19], [2.25, 10.92, 32.37], [2.24, 4.79, 32.13], [4.31, 5.65, 31.9], [4.13, 7.83, 31.84], [4.21, 10.24, 31.75], [2.13, 6.9, 31.53], [6.07, 7.56, 31.0], [5.05, 2.21, 49.09], [2.0, 3.13, 48.59], [0.01, 13.3, 48.52], [6.79, 2.21, 48.19], [6.6, 4.32, 48.16], [5.23, 11.95, 47.94], [1.84, 12.69, 47.66], [3.79, 13.6, 47.93], [3.62, 2.09, 47.66], [3.84, 4.33, 47.13], [1.64, 1.09, 47.01], [5.61, 2.0, 46.62], [4.99, 11.66, 45.98], [2.13, 12.44, 45.57], [3.38, 2.31, 45.41], [0.17, 11.46, 45.07], [6.72, 13.57, 44.93], [1.86, 0.93, 44.85], [5.38, 1.55, 44.64], [0.52, 2.52, 44.53], [3.66, 11.4, 44.39], [3.88, 0.1, 44.07], [5.1, 3.63, 43.93], [5.64, 11.3, 43.53], [1.67, 0.48, 42.84], [5.61, 1.33, 42.43], [3.42, 11.66, 42.29], [3.65, 0.38, 41.96], [3.39, 2.46, 41.81], [5.34, 3.39, 41.7], [2.06, 4.08, 41.54], [0.6, 11.83, 41.43], [0.34, 0.29, 41.28], [0.56, 2.63, 40.95], [5.19, 12.95, 40.81], [2.32, 0.18, 40.4], [5.16, 2.99, 39.71], [2.29, 3.84, 39.31], [0.11, 0.54, 39.16], [0.33, 2.88, 38.84], [3.47, 11.78, 38.68], [5.42, 12.71, 38.57], [2.14, 13.4, 38.41], [4.09, 0.71, 38.31], [3.83, 2.79, 38.15], [0.65, 11.95, 37.83], [1.87, 1.83, 37.68], [5.81, 2.69, 37.28], [5.25, 12.31, 36.59], [2.36, 13.14, 36.2], [3.59, 3.06, 36.05], [0.41, 12.18, 35.73], [0.13, 0.64, 35.57], [2.09, 1.62, 35.49], [5.6, 2.23, 35.29], [0.75, 3.21, 35.18], [3.89, 12.14, 35.04], [4.08, 0.84, 34.72], [5.35, 4.34, 34.52], [5.87, 11.93, 34.17], [1.88, 1.16, 33.52], [5.74, 2.01, 33.12], [3.63, 12.48, 32.95], [3.82, 1.08, 32.5], [3.62, 3.18, 32.32], [5.59, 4.1, 32.46], [5.7, 11.63, 32.23], [0.86, 12.53, 32.1], [0.59, 1.03, 32.02], [0.62, 3.37, 31.76], [5.46, 13.61, 31.47], [2.29, 1.02, 31.01]], "relaxed_positions_A": [[6.8, 3.42, 7.01], [5.54, 5.43, 6.91], [1.26, 1.41, 6.92], [3.41, 3.41, 8.35], [6.81, 0.01, 8.09], [5.5, 1.25, 9.42], [1.31, 5.57, 9.41], [3.4, 0.0, 10.22], [6.81, 3.41, 10.11], [2.09, 2.12, 10.99], [4.72, 4.7, 11.0], [0.0, 0.0, 12.22], [3.41, 3.41, 12.22], [2.11, 4.7, 13.48], [4.7, 2.11, 13.48], [0.0, 3.41, 14.22], [3.41, 0.0, 14.22], [5.52, 5.52, 14.97], [1.29, 1.29, 14.97], [3.41, 3.41, 16.23], [0.0, 0.0, 16.23], [5.52, 1.29, 17.48], [1.29, 5.52, 17.48], [3.41, 0.0, 18.23], [0.0, 3.41, 18.23], [2.11, 2.11, 18.97], [4.7, 4.7, 18.97], [0.0, 0.0, 20.23], [3.41, 3.41, 20.23], [2.11, 4.7, 21.48], [4.7, 2.11, 21.48], [0.0, 3.41, 22.23], [3.41, 0.0, 22.23], [5.52, 5.52, 22.98], [1.29, 1.29, 22.98], [3.41, 3.41, 24.23], [0.0, 0.0, 24.23], [5.55, 1.29, 25.49], [1.29, 5.52, 25.49], [3.46, 13.58, 26.39], [0.06, 3.39, 26.28], [2.21, 2.07, 26.96], [4.78, 4.72, 27.01], [0.08, 13.6, 28.14], [3.56, 3.31, 28.25], [2.13, 4.6, 29.35], [4.93, 2.07, 29.41], [3.54, 13.57, 29.37], [6.8, 10.23, 7.01], [5.54, 12.24, 6.91], [1.26, 8.23, 6.92], [3.41, 10.22, 8.35], [6.81, 6.82, 8.09], [5.5, 8.07, 9.42], [1.31, 12.38, 9.41], [3.4, 6.81, 10.22], [6.81, 10.23, 10.11], [2.09, 8.93, 10.99], [4.72, 11.51, 11.0], [0.0, 6.81, 12.22], [3.41, 10.22, 12.22], [2.11, 11.51, 13.48], [4.7, 8.93, 13.48], [0.0, 10.22, 14.22], [3.41, 6.81, 14.22], [5.52, 12.33, 14.97], [1.29, 8.11, 14.97], [3.41, 10.22, 16.23], [0.0, 6.81, 16.23], [5.52, 8.11, 17.48], [1.29, 12.33, 17.48], [3.41, 6.81, 18.23], [0.0, 10.22, 18.23], [2.11, 8.93, 18.97], [4.7, 11.51, 18.97], [0.0, 6.81, 20.23], [3.41, 10.22, 20.23], [2.11, 11.51, 21.48], [4.7, 8.93, 21.48], [0.0, 10.22, 22.23], [3.41, 6.81, 22.23], [5.52, 12.33, 22.98], [1.29, 8.11, 22.98], [3.41, 10.22, 24.23], [0.0, 6.81, 24.23], [5.49, 8.07, 25.49], [1.29, 12.32, 25.45], [3.37, 6.84, 25.92], [6.66, 10.29, 26.08], [1.9, 8.98, 26.86], [4.63, 11.46, 27.07], [0.03, 6.92, 28.56], [3.18, 10.18, 28.2], [2.08, 11.51, 29.57], [4.42, 8.7, 29.25], [3.41, 6.58, 28.84], [1.65, 9.01, 49.09], [5.41, 9.93, 48.6], [3.42, 6.47, 48.53], [3.39, 9.01, 48.2], [3.2, 11.12, 48.16], [1.83, 5.12, 47.94], [5.25, 5.86, 47.67], [0.39, 6.77, 47.94], [0.22, 8.89, 47.66], [0.44, 11.13, 47.14], [5.05, 7.89, 47.02], [2.21, 8.8, 46.62], [1.59, 4.84, 45.99], [5.54, 5.62, 45.58], [6.79, 9.11, 45.42], [3.58, 4.64, 45.08], [3.32, 6.75, 44.93], [5.27, 7.73, 44.85], [1.98, 8.35, 44.65], [3.94, 9.32, 44.54], [0.26, 4.58, 44.39], [0.49, 6.9, 44.07], [1.7, 10.43, 43.94], [2.24, 4.47, 43.53], [5.08, 7.28, 42.84], [2.21, 8.13, 42.44], [0.03, 4.83, 42.29], [0.25, 7.18, 41.97], [6.8, 9.26, 41.81], [1.94, 10.19, 41.71], [5.47, 10.88, 41.54], [4.01, 5.0, 41.44], [3.75, 7.09, 41.28], [3.97, 9.43, 40.96], [1.79, 6.13, 40.81], [5.73, 6.98, 40.41], [1.76, 9.79, 39.72], [5.71, 10.64, 39.31], [3.52, 7.34, 39.17], [3.74, 9.68, 38.84], [0.07, 4.95, 38.69], [2.02, 5.89, 38.58], [5.56, 6.58, 38.42], [0.69, 7.51, 38.31], [0.43, 9.6, 38.16], [4.06, 5.13, 37.83], [5.28, 8.63, 37.69], [2.41, 9.49, 37.28], [1.85, 5.48, 36.59], [5.78, 6.32, 36.18], [0.2, 9.87, 36.04], [3.82, 5.38, 35.72], [3.56, 7.46, 35.57], [5.51, 8.42, 35.45], [2.24, 9.06, 35.27], [4.18, 10.03, 35.21], [0.52, 5.31, 35.03], [0.72, 7.65, 34.72], [1.96, 11.16, 34.53], [2.51, 5.16, 34.13], [5.32, 8.01, 33.45], [2.47, 8.88, 33.1], [0.27, 5.61, 32.96], [0.54, 7.87, 32.54], [0.33, 9.99, 32.19], [2.26, 10.92, 32.38], [2.25, 4.79, 32.14], [4.32, 5.63, 31.9], [4.13, 7.82, 31.85], [4.2, 10.23, 31.78], [2.13, 6.89, 31.54], [6.07, 7.54, 31.01], [5.05, 2.19, 49.09], [2.0, 3.12, 48.6], [0.02, 13.29, 48.53], [6.8, 2.19, 48.2], [6.6, 4.31, 48.16], [5.24, 11.94, 47.94], [1.85, 12.67, 47.67], [3.8, 13.58, 47.94], [3.62, 2.08, 47.66], [3.84, 4.32, 47.14], [1.65, 1.08, 47.02], [5.61, 1.99, 46.62], [5.0, 11.65, 45.99], [2.13, 12.43, 45.58], [3.38, 2.3, 45.42], [0.18, 11.45, 45.08], [6.73, 13.56, 44.93], [1.87, 0.92, 44.85], [5.39, 1.53, 44.65], [0.53, 2.51, 44.54], [3.67, 11.39, 44.39], [3.89, 0.09, 44.07], [5.11, 3.62, 43.94], [5.64, 11.28, 43.53], [1.68, 0.47, 42.84], [5.62, 1.32, 42.44], [3.43, 11.64, 42.29], [3.66, 0.36, 41.97], [3.39, 2.45, 41.81], [5.34, 3.38, 41.71], [2.06, 4.07, 41.54], [0.61, 11.81, 41.44], [0.34, 0.28, 41.28], [0.57, 2.62, 40.96], [5.19, 12.94, 40.81], [2.32, 0.17, 40.41], [5.17, 2.97, 39.72], [2.3, 3.83, 39.31], [0.11, 0.53, 39.17], [0.34, 2.87, 38.84], [3.48, 11.77, 38.69], [5.43, 12.7, 38.58], [2.15, 13.39, 38.42], [4.1, 0.7, 38.31], [3.84, 2.78, 38.16], [0.65, 11.94, 37.83], [1.87, 1.82, 37.69], [5.82, 2.67, 37.28], [5.26, 12.29, 36.59], [2.36, 13.13, 36.2], [3.6, 3.05, 36.05], [0.42, 12.17, 35.74], [0.13, 0.63, 35.58], [2.1, 1.61, 35.49], [5.61, 2.22, 35.29], [0.76, 3.2, 35.19], [3.89, 12.14, 35.04], [4.09, 0.83, 34.73], [5.36, 4.33, 34.53], [5.88, 11.94, 34.17], [1.89, 1.15, 33.53], [5.75, 2.0, 33.12], [3.64, 12.48, 32.96], [3.82, 1.07, 32.49], [3.62, 3.18, 32.35], [5.6, 4.09, 32.47], [5.71, 11.62, 32.23], [0.86, 12.52, 32.1], [0.59, 1.02, 32.03], [0.63, 3.36, 31.76], [5.48, 13.61, 31.46], [2.31, 1.02, 31.03]], "largest_force_eV_per_A": 0.053}, "notes_on_the_results": {"warnings": ["Ag₂BaGeS₄'s bare levels, and so the dipole, are those of its partly filled plane, and may be far from a real surface's. So may the line-up, where the crystals hardly bond.", "The joined cell has rearranged, moving an atom of Ag in Ag₂BaGeS₄ by 1.4 Å, and another search could end elsewhere."]}, "run_times": ["structure search with the learned potential PET-MAD and D3 (240 atoms): 529 s on 16 vCPUs (AMD EPYC).", "r²SCAN+rVV10 potentials and edges of a bulk crystal in our DFT code, 2 runs (8 to 12 atoms): 5 to 6 s each on 16 vCPUs (AMD EPYC).", "HSE06 band edges of a bulk crystal in our DFT code, 2 runs (8 to 12 atoms): 7 to 12 s each on 16 vCPUs (AMD EPYC).", "r²SCAN+rVV10 relaxation of a slab in our DFT code, 3 runs (96 to 240 atoms): 83 to 1,564 s each on 16 vCPUs (Intel Xeon).", "r²SCAN+rVV10 single point of a slab in our DFT code, 3 runs (96 to 240 atoms): 94 to 663 s each on 16 vCPUs (AMD EPYC, Intel Xeon)."]}